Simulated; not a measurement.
{"formula": "KPdSn", "space_group": "C2/m", "property": "Bader charges", "method": {"name": "r²SCAN, with Bader's analysis of the density", "program": "our DFT code", "known_error": "In our tests on over 100 crystals, our DFT code's and VASP's mean charges of an element differed by 0.01 e in the median, and by about 0.3 e at most, in perchlorates, where our DFT code's match a calculation with all the electrons."}, "notes": ["A Bader charge is not an oxidation state: in a salt it's usually smaller, and in an alloy it also counts how the atoms share the space.", "Our own script averages the atoms' charges, and gives any maximum of the density on a bond between two like atoms of a non-metal or metalloid to those atoms.", "Electrons between the atoms, as in an electride, count as an atom's unless the density has a maximum there.", "The values leave out spin–orbit coupling."], "values": {"mean_charges_e": {"K": 0.74, "Pd": -0.7, "Sn": -0.04}, "mean_basin_volumes_Å3": {"K": 25.6, "Pd": 24.8, "Sn": 38.5}}, "structure": {"cell": {"a": 6.547, "b": 7.144, "c": 7.615, "beta": 93.06}, "sites": [["K", "4i", 0.2419, 0, 0.339], ["Pd", "4g", 0, 0.2093, 0], ["Sn", "4i", 0.2855, 0, 0.8598]], "relaxed_in": "r²SCAN", "starting_structure": "a guess, made by putting other elements into another crystal's structure, and relaxing or resizing it with learned potentials"}, "ground_state": {"method": "r²SCAN", "program": "our DFT code", "energy_above_hull_meV_per_atom": 0, "magnetic_order": "none"}, "run_times": {"this_property": ["Our DFT code, r²SCAN single point with Bader charges (6 atoms, 500 k-points): 39 s on 4 vCPUs (Intel Xeon)."]}}